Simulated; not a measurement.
{"material": "I4₁md NbP(001) on P4₃2₁2 ZnP₂(001)", "family": "metals on semiconductors and insulators", "design": {"substrate": "ZnP2", "film": "NbP", "fit": 1}, "method": "One abrupt interface between two stoichiometric slabs in vacuum, at 0 K, with the film strained to the substrate. The bulk runs that line the slabs up are on that build too, but HSE06's edges are from an earlier one, and keep the places that they have there against the middle of r²SCAN+rVV10's gap. Indices are on the axes of each space group's standard setting. Each crystal was relaxed beforehand in r²SCAN+rVV10 in VASP. The learned potential PET-MAD ranked its faces and endings, and with D3 chose the arrangement, and but for magnetic metals and some other magnets set the film's thinning and inner displacements and each slab's far face, which DFT holds as they are. On earlier builds of our DFT code (PAW, 480 eV, dipole correction), r²SCAN+rVV10 first relaxed up to 6 Å on each side of the interface, and the same atoms of each slab alone, for up to three pairs of endings. The reported pair is the one that then had the highest work of separation less the cost of its two cuts, which is the potential's less what the bare slabs gain in DFT. The (001) of NbP is cut with its metal outermost. Wherever its bare slab's outer plane isn't yet wholly of P, the method starts that slab again with its outer bilayer slid and turned over, so that each Nb lies over an atom of P in the next bilayer, and each P over one of Nb. The film is then joined to the substrate again. PET-MAD, with D3, tries 48 placings of the two relaxed slabs as rigid bodies, and r²SCAN+rVV10 relaxes the best. That cell ends within 0.05 J/m² of the first, so the first is reported. In the reported joined cell, NbP's outer plane is still wholly of Nb. The other bare slab is the search's own, and may not be its lowest. Band edges are those of the unstrained bulk crystals in HSE06, plus any spin–orbit shift, lined up by the atoms' potentials in each slab's middle, and followed to the interface along any field there. The spin–orbit shifts of ZnP₂ are from r²SCAN in VASP. For ZnP₂, VASP's first run ended with a residual of over 0.02 in its density, so the shifts are a second's, which left the kinetic energy's density unmixed.", "check_against_measurements": {"summary": "The barriers were compared with published measurements on 249 pairs, whatever face was measured and with a pair's two barriers related by its measured gap, and were 0.45 eV off for electrons and 0.53 for holes (root mean square), with the largest misses on wide gaps. Their differences between two substrates under one metal beat predicting none, though for electrons only narrowly without the gaps of over 5 eV, but those between two metals on one substrate didn't: they were 0.44 eV off against 0.38, though 70% of those measured at 0.2 eV or more had the right sign. The works were compared with those of 62 pairs, mostly from liquid drops on ceramics or glass and then raised by 28% (the median by which the solid metals' calculated surface energies exceed their liquids' measured surface tensions), and were 0.76 J/m² too high on average, most of all on nitrides, SiC and diamond, and their differences were worse than predicting none (1.04 against 0.54 J/m²). The dipole is unchecked. Where two metals' barriers were calculated to differ by 0.65 eV or more, the measured difference was typically a third of that, so a ranking of metals is the calculation's, and may not hold in real contacts. The 25 electron barriers that were calculated at 0.6 eV or less, with 1.5 eV or more for holes, were 0.5 eV too low on average. About a fifth of the library was added after this comparison: most of its magnets, ordered alloys and semimetals, every crystal of over 24 atoms, and those with Pr, Nd or a noble gas. Eleven electron barriers with those metals, seven of them Cr's, were then 0.77 eV off, or 0.43 without Cr on BN, which was 2.2 eV too low. Three more were stopped unfinished.", "properties": {"electron barrier": {"bar": "missed, with an error in a change of substrate of 0.63 eV, against a bar of 0.40 and 1.31 for predicting no change", "least_change_taken_as_resolved": "0.65 eV"}, "hole barrier": {"bar": "missed, with an error in a change of substrate of 0.80 eV, against a bar of 0.40 and 1.71 for predicting no change", "least_change_taken_as_resolved": "0.8 eV"}}, "failed": {"a barrier's change between two metals on one substrate": "an error of 0.44 eV, against a bar of 0.40 and 0.38 for predicting no change", "work of separation": "an error in a change of 1.04 J/m², against a bar of 0.45 and 0.54 for predicting no change"}}, "known_limit": "Against measurements of liquid metals on crystals with a gap, this method's works of separation did worse than predicting no change. They are those of ideal, clean faces, and can be many times the measured ones, above all on diamond, SiC and nitrides.", "warnings": ["Nothing tests how far the two crystals would react in time, or whether this interface could be grown. Other faces, endings or oxygen contents can give very different values."], "caution": "Some of these results are doubtful; see the notes after them.", "substrate": {"formula": "ZnP2", "space_group": "P4_32_12", "lattice_lengths_A": [5.037, 5.037, 18.366], "face": "(001)", "cells_in_the_ending": 1, "outer_planes_before_relaxing": "ZnP, P₂ at 1.4 Å, ZnP at 2.7 Å", "on_the_relaxed_bare_face": "each element's outermost atom lies at a depth of 0.0 Å for P and 0.4 Å for Zn", "hse06_gap_eV": 2.12, "r2scan_rvv10_gap_without_spin_orbit_coupling_eV": 1.59, "spin_orbit_coupling_included": true, "bare_ionisation_energy_eV": 5.39, "bare_electron_affinity_eV": 3.27}, "film": {"formula": "NbP", "space_group": "I4_1md", "lattice_lengths_A": [3.334, 3.334, 11.399], "face": "(001)", "cells_in_the_ending": 1, "outer_planes_before_relaxing": "Nb, P at 0.9 Å, Nb at 2.8 Å", "on_the_relaxed_bare_face": "each element's outermost atom lies at a depth of 0.0 Å for P and 0.9 Å for Nb", "note": "The lattice lengths are the unstrained crystal's, and the bare levels the strained film's.", "bare_work_function_eV": 4.59}, "fit": "9 cells of NbP(001) on 4 of ZnP₂(001), with [100] along [100], in 101.5 Å² and 186 atoms; the film is strained by +0.7% and +0.7% in the plane and −0.6% along its normal", "values": {"electron_barrier_eV": null, "hole_barrier_eV": null, "work_of_separation_J_per_m2": 0.67, "shortest_distance_across_A": null, "interface_dipole_eV": null}, "standard_errors": {}, "definitions": {"electron_barrier_eV": "The substrate's conduction edge less the Fermi level.", "hole_barrier_eV": "The Fermi level less the substrate's valence edge.", "work_of_separation_J_per_m2": "The energy to part the interface into two relaxed slabs, with the film still strained.", "shortest_distance_across_A": "The shortest distance between an atom of the substrate and one of the film.", "interface_dipole_eV": "How far joining raises the film's levels against the substrate's, from where a common vacuum level puts them."}, "search": ["the learned potential PET-MAD, with D3's dispersion, relaxed 32 placings, and has a work of separation of 2.23 J/m² for this one, against its own bare slabs", "ZnP₂ ends, before relaxing and in one cell of its face, in ZnP, P₂ at 1.4 Å, ZnP at 2.7 Å", "NbP ends, before relaxing and in one cell of its face, in Nb, P at 0.9 Å, Nb at 2.8 Å"], "other_endings": [], "bonding": null, "structure": {"cell_A": [[10.073, 0.0, 0.0], [0.0, 10.073, 0.0], [0.0, 0.0, 44.8]], "symbols": "Zn P P P P Zn Zn P P P P Zn Zn P P P P Zn Zn P P P P Zn Zn P P P P Zn Zn P P P P Zn Zn P P P P Zn Zn P P P P Zn Zn P P P P Zn Zn P P P P Zn Zn P P P P Zn Zn P P P P Zn Zn P P P P Zn Zn P P P P Zn Zn P P P P Zn Zn P P P P Zn P Nb P Nb P Nb P Nb P Nb P Nb P Nb P Nb P Nb P Nb P Nb P Nb P Nb P Nb P Nb P Nb P Nb P Nb P Nb P Nb P Nb P Nb P Nb P Nb P Nb P Nb P Nb P Nb P Nb P Nb P Nb P Nb P Nb P Nb P Nb P Nb P Nb P Nb P Nb P Nb P Nb P Nb P Nb P Nb P Nb", "substrate_atoms": 96, "positions_from_the_learned_potential_A": [[2.03, 4.4, 7.54], [3.63, 1.01, 7.13], [2.63, 2.39, 8.48], [0.03, 0.04, 8.52], [0.97, 1.59, 9.72], [4.34, 3.27, 9.87], [1.74, 0.68, 11.72], [3.43, 4.04, 11.87], [5.0, 4.94, 13.07], [2.56, 2.42, 13.1], [4.12, 1.52, 14.3], [0.77, 3.2, 14.45], [3.2, 0.77, 16.31], [1.52, 4.12, 16.47], [2.42, 2.56, 17.66], [4.94, 5.0, 17.69], [4.05, 3.43, 18.9], [0.63, 1.8, 18.97], [3.31, 4.36, 20.91], [1.62, 1.08, 20.91], [0.04, 0.1, 22.0], [2.57, 2.59, 22.24], [1.0, 3.45, 23.5], [4.05, 1.2, 23.46], [2.03, 9.44, 7.54], [3.63, 6.05, 7.13], [2.63, 7.43, 8.48], [0.03, 5.07, 8.52], [0.97, 6.63, 9.72], [4.34, 8.3, 9.87], [1.74, 5.72, 11.72], [3.43, 9.07, 11.87], [5.0, 9.98, 13.07], [2.56, 7.46, 13.1], [4.12, 6.56, 14.3], [0.77, 8.24, 14.45], [3.2, 5.81, 16.31], [1.52, 9.16, 16.47], [2.42, 7.6, 17.66], [4.94, 10.03, 17.69], [4.08, 8.42, 18.83], [0.68, 6.74, 19.03], [3.2, 9.42, 20.68], [1.52, 5.93, 21.04], [0.03, 5.19, 22.54], [2.44, 7.66, 22.01], [0.96, 8.63, 23.2], [4.09, 7.06, 23.44], [7.07, 4.4, 7.54], [8.67, 1.01, 7.13], [7.67, 2.39, 8.48], [5.07, 0.04, 8.52], [6.01, 1.59, 9.72], [9.38, 3.27, 9.87], [6.78, 0.68, 11.72], [8.47, 4.04, 11.87], [10.03, 4.94, 13.07], [7.6, 2.42, 13.1], [9.16, 1.52, 14.3], [5.81, 3.2, 14.45], [8.24, 0.77, 16.31], [6.56, 4.12, 16.47], [7.46, 2.56, 17.66], [9.98, 5.0, 17.69], [9.05, 3.47, 18.96], [5.74, 1.76, 19.05], [8.29, 4.23, 21.19], [6.78, 1.07, 21.03], [5.13, 10.07, 21.87], [7.41, 2.53, 22.57], [5.62, 4.13, 24.22], [9.35, 1.65, 23.49], [7.07, 9.44, 7.54], [8.67, 6.05, 7.13], [7.67, 7.43, 8.48], [5.07, 5.07, 8.52], [6.01, 6.63, 9.72], [9.38, 8.3, 9.87], [6.78, 5.72, 11.72], [8.47, 9.07, 11.87], [10.03, 9.98, 13.07], [7.6, 7.46, 13.1], [9.16, 6.56, 14.3], [5.81, 8.24, 14.45], [8.24, 5.81, 16.31], [6.56, 9.16, 16.47], [7.46, 7.6, 17.66], [9.98, 10.03, 17.69], [9.09, 8.43, 18.87], [5.76, 6.73, 19.08], [8.27, 9.35, 20.82], [6.62, 5.95, 21.13], [4.99, 5.18, 22.35], [7.43, 7.64, 22.32], [5.89, 8.76, 23.4], [9.19, 7.21, 23.78], [9.11, 3.99, 37.67], [0.72, 2.31, 36.8], [9.11, 5.68, 34.87], [0.71, 4.0, 33.92], [7.42, 5.68, 32.03], [9.1, 4.0, 31.1], [7.43, 3.99, 29.22], [9.08, 2.33, 28.23], [9.03, 4.01, 26.29], [0.7, 2.34, 25.69], [2.39, 3.99, 37.67], [4.07, 2.31, 36.8], [2.39, 5.68, 34.87], [4.07, 4.0, 33.92], [0.71, 5.68, 32.03], [2.38, 4.0, 31.1], [0.69, 4.0, 29.19], [2.39, 2.3, 28.29], [2.39, 4.02, 26.46], [4.15, 2.48, 25.66], [5.75, 3.99, 37.67], [7.43, 2.31, 36.8], [5.75, 5.68, 34.87], [7.43, 4.0, 33.92], [4.06, 5.68, 32.03], [5.74, 4.0, 31.1], [4.06, 4.0, 29.23], [5.75, 2.26, 28.34], [5.84, 3.99, 26.66], [7.31, 2.42, 25.3], [9.11, 0.64, 37.67], [0.72, 9.03, 36.8], [9.11, 2.32, 34.87], [0.71, 0.64, 33.92], [7.42, 2.32, 32.03], [9.1, 0.64, 31.1], [7.44, 0.63, 29.21], [9.09, 9.03, 28.25], [9.0, 0.65, 26.29], [0.7, 9.09, 25.58], [2.39, 0.64, 37.67], [4.07, 9.03, 36.8], [2.39, 2.32, 34.87], [4.07, 0.64, 33.92], [0.71, 2.32, 32.03], [2.38, 0.64, 31.1], [0.69, 0.63, 29.18], [2.37, 9.02, 28.23], [2.46, 0.64, 26.31], [4.13, 8.98, 25.46], [5.75, 0.64, 37.67], [7.43, 9.03, 36.8], [5.75, 2.32, 34.87], [7.43, 0.64, 33.92], [4.06, 2.32, 32.03], [5.74, 0.64, 31.1], [4.04, 0.6, 29.21], [5.76, 9.05, 28.24], [5.76, 0.69, 26.33], [7.35, 9.03, 25.51], [9.11, 7.35, 37.67], [0.72, 5.67, 36.8], [9.11, 9.03, 34.87], [0.71, 7.36, 33.92], [7.42, 9.04, 32.03], [9.1, 7.36, 31.1], [7.44, 7.38, 29.21], [9.09, 5.67, 28.21], [9.11, 7.33, 26.3], [0.73, 5.53, 25.37], [2.39, 7.35, 37.67], [4.07, 5.67, 36.8], [2.39, 9.03, 34.87], [4.07, 7.36, 33.92], [0.71, 9.04, 32.03], [2.38, 7.36, 31.1], [0.69, 7.36, 29.19], [2.38, 5.7, 28.29], [2.35, 7.33, 26.28], [4.14, 5.61, 25.7], [5.75, 7.35, 37.67], [7.43, 5.67, 36.8], [5.75, 9.03, 34.87], [7.43, 7.36, 33.92], [4.06, 9.04, 32.03], [5.74, 7.36, 31.1], [4.05, 7.39, 29.21], [5.75, 5.73, 28.35], [5.76, 7.35, 26.42], [7.32, 5.63, 25.51]], "relaxed_positions_A": [[2.03, 4.4, 7.54], [3.63, 1.01, 7.13], [2.63, 2.39, 8.48], [0.03, 0.04, 8.52], [0.97, 1.59, 9.72], [4.34, 3.27, 9.87], [1.74, 0.68, 11.72], [3.43, 4.04, 11.87], [5.0, 4.94, 13.07], [2.56, 2.42, 13.1], [4.12, 1.52, 14.3], [0.77, 3.2, 14.45], [3.2, 0.77, 16.31], [1.52, 4.12, 16.47], [2.42, 2.56, 17.66], [4.94, 5.0, 17.69], [4.05, 3.42, 18.9], [0.65, 1.79, 19.0], [3.34, 4.35, 20.93], [1.62, 1.11, 21.01], [0.07, 0.05, 22.1], [2.61, 2.62, 22.33], [1.06, 3.51, 23.61], [3.97, 1.05, 23.5], [2.03, 9.44, 7.54], [3.63, 6.05, 7.13], [2.63, 7.43, 8.48], [0.03, 5.07, 8.52], [0.97, 6.63, 9.72], [4.34, 8.3, 9.87], [1.74, 5.72, 11.72], [3.43, 9.07, 11.87], [5.0, 9.98, 13.07], [2.56, 7.46, 13.1], [4.12, 6.56, 14.3], [0.77, 8.24, 14.45], [3.2, 5.81, 16.31], [1.52, 9.16, 16.47], [2.42, 7.6, 17.66], [4.94, 10.03, 17.69], [4.07, 8.43, 18.85], [0.68, 6.74, 19.05], [3.21, 9.44, 20.72], [1.53, 5.91, 21.07], [0.06, 5.18, 22.57], [2.5, 7.63, 22.03], [1.09, 8.62, 23.29], [4.22, 7.07, 23.45], [7.07, 4.4, 7.54], [8.67, 1.01, 7.13], [7.67, 2.39, 8.48], [5.07, 0.04, 8.52], [6.01, 1.59, 9.72], [9.38, 3.27, 9.87], [6.78, 0.68, 11.72], [8.47, 4.04, 11.87], [10.03, 4.94, 13.07], [7.6, 2.42, 13.1], [9.16, 1.52, 14.3], [5.81, 3.2, 14.45], [8.24, 0.77, 16.31], [6.56, 4.12, 16.47], [7.46, 2.56, 17.66], [9.98, 5.0, 17.69], [9.05, 3.46, 18.96], [5.75, 1.75, 19.06], [8.35, 4.21, 21.2], [6.78, 1.07, 21.07], [5.17, 10.02, 21.92], [7.49, 2.48, 22.61], [5.53, 4.21, 24.26], [9.37, 1.59, 23.62], [7.07, 9.44, 7.54], [8.67, 6.05, 7.13], [7.67, 7.43, 8.48], [5.07, 5.07, 8.52], [6.01, 6.63, 9.72], [9.38, 8.3, 9.87], [6.78, 5.72, 11.72], [8.47, 9.07, 11.87], [10.03, 9.98, 13.07], [7.6, 7.46, 13.1], [9.16, 6.56, 14.3], [5.81, 8.24, 14.45], [8.24, 5.81, 16.31], [6.56, 9.16, 16.47], [7.46, 7.6, 17.66], [9.98, 10.03, 17.69], [9.1, 8.44, 18.87], [5.76, 6.74, 19.07], [8.31, 9.36, 20.83], [6.71, 5.93, 21.06], [5.06, 5.2, 22.29], [7.53, 7.61, 22.23], [6.02, 8.68, 23.41], [9.14, 7.2, 23.83], [9.0, 4.02, 37.78], [0.61, 2.35, 36.91], [9.0, 5.71, 34.98], [0.6, 4.03, 34.02], [7.31, 5.71, 32.14], [8.99, 4.03, 31.21], [7.32, 4.02, 29.32], [8.99, 2.35, 28.33], [8.94, 4.04, 26.4], [0.64, 2.36, 25.77], [2.28, 4.02, 37.78], [3.96, 2.35, 36.91], [2.28, 5.71, 34.98], [3.96, 4.03, 34.02], [0.6, 5.71, 32.14], [2.27, 4.03, 31.21], [0.59, 4.03, 29.31], [2.28, 2.33, 28.4], [2.3, 4.05, 26.56], [3.98, 2.48, 25.66], [5.64, 4.02, 37.78], [7.32, 2.35, 36.91], [5.64, 5.71, 34.98], [7.32, 4.03, 34.02], [3.95, 5.71, 32.14], [5.63, 4.03, 31.21], [3.95, 4.03, 29.33], [5.63, 2.31, 28.41], [5.69, 4.01, 26.69], [7.21, 2.46, 25.35], [9.0, 0.67, 37.78], [0.61, 9.06, 36.91], [9.0, 2.35, 34.98], [0.6, 0.67, 34.02], [7.31, 2.35, 32.14], [8.99, 0.67, 31.21], [7.32, 0.66, 29.31], [8.98, 9.07, 28.37], [8.87, 0.71, 26.4], [0.52, 9.17, 25.57], [2.28, 0.67, 37.78], [3.96, 9.06, 36.91], [2.28, 2.35, 34.98], [3.96, 0.67, 34.02], [0.6, 2.35, 32.14], [2.27, 0.67, 31.21], [0.59, 0.66, 29.3], [2.25, 9.04, 28.32], [2.34, 0.66, 26.43], [3.99, 9.02, 25.5], [5.64, 0.67, 37.78], [7.32, 9.06, 36.91], [5.64, 2.35, 34.98], [7.32, 0.67, 34.02], [3.95, 2.35, 32.14], [5.63, 0.67, 31.21], [3.94, 0.64, 29.31], [5.65, 9.08, 28.34], [5.64, 0.71, 26.4], [7.31, 9.03, 25.58], [9.0, 7.38, 37.78], [0.61, 5.7, 36.91], [9.0, 9.06, 34.98], [0.6, 7.39, 34.02], [7.31, 9.07, 32.14], [8.99, 7.39, 31.21], [7.33, 7.41, 29.31], [8.98, 5.7, 28.32], [9.03, 7.36, 26.4], [0.66, 5.55, 25.45], [2.28, 7.38, 37.78], [3.96, 5.7, 36.91], [2.28, 9.06, 34.98], [3.96, 7.39, 34.02], [0.6, 9.07, 32.14], [2.27, 7.39, 31.21], [0.58, 7.39, 29.3], [2.27, 5.73, 28.38], [2.24, 7.37, 26.38], [4.0, 5.64, 25.73], [5.64, 7.38, 37.78], [7.32, 5.7, 36.91], [5.64, 9.06, 34.98], [7.32, 7.39, 34.02], [3.95, 9.07, 32.14], [5.63, 7.39, 31.21], [3.95, 7.41, 29.31], [5.65, 5.74, 28.41], [5.64, 7.38, 26.49], [7.24, 5.69, 25.6]], "largest_force_eV_per_A": 0.221}, "notes_on_the_results": {"warnings": ["The crystals have begun to react or mix, and the values include that. These atoms have lost at least half of their shortest bonds to their own crystal, and are bonded to the other: 1 P of ZnP₂ (from P to P).", "Alone, the slab of NbP has rearranged, moving an atom of Nb by 2.0 Å. Its bare levels are that slab's, and the work is measured against it.", "The new slab is one more start, and not a search of the face's reconstructions, and the second joined cell is one more placing. A lower joined cell would have a higher work, and could have another line-up and dipole. The comparison with measurements had each search's own bare slabs and joined cell, so it doesn't test a work that is found this way.", "The two joined cells are within 0.15 J/m² of each other, so either may form."], "why_null": "Values of electron_barrier_eV, hole_barrier_eV, shortest_distance_across_A, interface_dipole_eV and bonding that aren't known to be sound are left out."}, "run_times": ["structure search with the learned potential PET-MAD and D3 (186 atoms): 365 s on 16 vCPUs (AMD EPYC).", "r²SCAN+rVV10 potentials and edges of a bulk crystal in our DFT code (24 atoms): 7 s on 16 vCPUs (AMD EPYC).", "HSE06 band edges of a bulk crystal in our DFT code (24 atoms): 18 s on 60 vCPUs (AMD EPYC).", "r²SCAN+rVV10 relaxation of a slab in our DFT code, 3 runs (90 to 186 atoms): 72 to 712 s each on 16 vCPUs (AMD EPYC, Intel Xeon).", "r²SCAN+rVV10 single point of a slab in our DFT code (186 atoms): 650 s on 60 vCPUs (Intel Xeon).", "r²SCAN+rVV10 single point of a slab in our DFT code, 2 runs (90 to 96 atoms): 72 to 91 s each on 16 vCPUs (AMD EPYC).", "r²SCAN+rVV10 single point of a slab in our DFT code, 2 runs (186 atoms): 209 to 242 s each on 16 vCPUs (AMD EPYC, Intel Xeon).", "r²SCAN+rVV10 single point of a slab in our DFT code, 3 runs (90 to 96 atoms): 58 to 100 s each on 8 vCPUs (AMD EPYC).", "potentials and band edges of a bulk crystal in our DFT code, in r²SCAN+rVV10 (24 atoms): 5 s on 16 vCPUs (AMD EPYC).", "r²SCAN+rVV10 relaxation of a slab in our DFT code (90 atoms): 100 s on 8 vCPUs (AMD EPYC).", "search of a film's placings with the learned potential PET-MAD and D3 (186 atoms): 68 s on 16 vCPUs (Intel Xeon).", "r²SCAN+rVV10 relaxation of a slab in our DFT code (186 atoms): 351 s on 16 vCPUs (Intel Xeon).", "HSE06 band edges of ZnP₂, at listed points and over the zone, in our DFT code (24 atoms): 26 s on 16 vCPUs (AMD EPYC)."]}